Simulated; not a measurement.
{"reaction": "Pt(MeCp)(CH3)3 + CH3CH2OH → Pt(CH3CH2O)(CH3)3 + MeCpH", "what": "Protolysis in the gas: the CH3CH2O of CH3CH2OH takes the place of MeCp on Pt, and that leaves with its H.", "abbreviations": {"MeCpH": "1-methylcyclopentadiene, C6H8", "MeCp": "methylcyclopentadienyl, C6H7"}, "about": "One reaction of two uncharged molecules in the gas. The first is a precursor for atomic layer or chemical vapour deposition, a fragment of one or the product of its earlier exchanges, and the other a co-reactant, etchant, by-product or radical that it may meet. Such reactions run where doses overlap, and are only analogues of those on a surface. The reaction was listed by rule, so the same pair may react faster in another way, and its molecules may never have been made. Each is taken as a monomer, though some, such as BH3 and many of Al's, dimerise. Formulas show which atoms are joined, and no multiple bonds.", "method": {"program": "PySCF 2.15.1, in Gaussian basis sets with density fitting. Elements beyond Kr have scalar-relativistic core potentials, and lighter ones no relativity.", "search": "The learned potential OrbMol-v2 searched each molecule's shapes, conformers and spins. It sought the path from random guesses with the bonds half made, and by drawing the free molecules together, and followed each saddle down on both sides. Isomers of one complex are taken to interconvert freely.", "structures": "The lowest few forms of each molecule and the lowest path's saddles were relaxed in ωB97X-D3(BJ), in def2-TZVP with def2-SVP on C and H. So were that path's intermediates, and the reactants' complex and the deepest one where the potential binds them by over 34 kJ/mol, in one whole spin. That functional also gave the harmonic vibrations (by finite differences), the dipoles, the Mayer bond orders and the Hirshfeld charges, whose free atoms are spherical, spin-restricted Hartree–Fock ones.", "energies": "Single points on those structures in def2-TZVPD, with no counterpoise correction. ωB97M-V is the main method, and each molecule has the spin that is lowest in it. Open shells are unrestricted, and so is a singlet saddle, pair's complex or molecule with a partly filled d shell, where ωB97X-D3(BJ) finds that lower. Those states were tested for stability only in that functional, from which the others start. The d⁰ molecules of Cr, Ru and Os were tested too, unless a doubt says otherwise, but are taken as open shells only where all four functionals prefer that by 8 kJ/mol or more, since exact exchange favours it. Other singlet molecules are restricted and untested. r²SCAN has no exact exchange, and usually puts barriers too low. Spin–orbit coupling is left out, but for the levels of free O, OH and halogen atoms, which are from separate first-order PBE0 runs in our DFT code.", "thermal_terms": "Ideal gases at 1 bar, of rigid rotors with unscaled harmonic vibrations, each in one conformer. The entropy of modes under about 100 cm⁻¹ is damped by Grimme's formula. All the methods share these terms.", "rates": "Transition-state theory from the free reactants over each saddle, with Eckart's tunnelling. That is in series with their meeting, as hard spheres 5 Å across, and with the products' parting, by detailed balance with such a meeting (or for a single product, with its falling apart at kT/h). They're forward rates, in the limit of high pressure, with any complex in a steady state. An error of 10 kJ/mol changes one eightfold at 300 °C. The shared entropies' error can be tenfold too, and isn't in the spread."}, "known_errors": ["Against measurements on small molecules, ωB97M-V missed three of our five marks. Its reaction enthalpies are off by 7 kJ/mol on average (8%) in 27 cases with no transition metal, which passed, and by 20 (24%) in 14 with one, which missed. Its 16 rates of abstraction are off threefold on average, which passed. Its 12 other rates are off twentyfold, and their changes between like cases by 106%, which missed. The worst are its only two of transition metals: Ti(NMe2)4 with NH3 is ten million times too slow, for no known reason, and Fe(CO)4 with H2, which changes spin, 20,000 times too fast. Its 20 activation energies are off by 7 kJ/mol (42%), which missed. In that order CCSD(T), which lacks that Ti case, is off by 6%, 16%, elevenfold, eightfold and 21%. Four more cases have no calculated rate. Nearly all the rates are of silanes and germanes, and none is of Mo, W, Ru, Rh or Ir, nor of an exchange between centres, a silylation, an addition to an oxo or a transfer of O.", "In 47 random cases with a rate, most of them small, a separate search from other random starts gave one over ten times higher in 1 (2%), by 300,000 times, and over ten times lower in 2.", "DFT refines only the potential's lowest saddle for a stage, unless that fails. "], "molecules": {"Pt(MeCp)(CH3)3": {"spin": "singlet", "reacting_bonds": ["Pt–C 2.31 Å, order 0.29; summed over that group's 5 donor atoms, 1.36"], "charges_e": ["Pt +0.49"], "dipole_D": 1.75, "symmetry_number": 1}, "CH3CH2OH": {"spin": "singlet", "reacting_bonds": ["H–O 0.96 Å, order 0.98"], "dipole_D": 1.66, "symmetry_number": 1}, "Pt(CH3CH2O)(CH3)3": {"spin": "singlet", "reacting_bonds": ["Pt–O 1.96 Å, order 0.69"], "charges_e": ["Pt +0.53"], "dipole_D": 1.89, "symmetry_number": 1}, "MeCpH": {"spin": "singlet", "reacting_bonds": ["H–C 1.11 Å, order 0.92"], "dipole_D": 0.74, "symmetry_number": 1}}, "reaction_enthalpy_at_298_K_kJ_mol": {"ωB97M-V": 150.4, "PW6B95-D3(BJ)": 146.2, "PBE0-D3(BJ)": 144.5, "r²SCAN-D4": 126.9, "range": "23.5 kJ/mol, 17% of their mean size", "signs": "agree"}, "of_which_zero_point_kJ_mol": -2.3, "reaction_entropy_at_298_K_J_mol_K": 26.9, "ωB97M-V_reaction_free_energy_at_1_bar_kJ_mol": {"100 °C": 140.3, "200 °C": 137.8, "300 °C": 135.2, "400 °C": 132.7}, "paths": [{"whole_spin": "singlet", "tries": 160, "path": "The lowest found. A lower one may exist.", "stages": [{"saddle_between": "the reactants' complex and the products' complex, by descents on the potential, whose saddle is like this one", "imaginary_mode_cm-1": "579i", "enthalpy_over_the_free_reactants_at_298_K_kJ_mol": {"ωB97M-V": 86.5, "PW6B95-D3(BJ)": 88.4, "PBE0-D3(BJ)": 74.2, "r²SCAN-D4": 51.7, "range": "36.7 kJ/mol, 49% of their mean size", "signs": "agree"}, "of_which_zero_point_kJ_mol": -3.2, "entropy_at_298_K_J_mol_K": -189.1, "parting": ["Pt–C 2.40 Å, order 0.29; summed over that group's 5 donor atoms, 0.61", "H–O 1.43 Å, order 0.24"], "forming": ["Pt–O 2.11 Å, order 0.40", "H–C 1.23 Å, order 0.66"], "charge_on_the_first_reactants_atoms_e": 0.18, "structure_Å": "Pt 0.00 0.00 0.00; C -0.15 0.89 -1.79; H -0.43 0.10 -2.50; H -0.94 1.64 -1.71; H 0.79 1.37 -2.10; C 1.85 -0.58 -0.59; H 1.79 -1.11 -1.55; H 2.22 -1.26 0.19; H 2.54 0.27 -0.68; C 0.81 1.74 0.72; H 0.96 1.66 1.81; H 0.15 2.60 0.53; H 1.78 1.97 0.26; C -3.56 0.56 -0.45; H -4.63 0.42 -0.23; H -3.34 0.06 -1.41; H -3.37 1.64 -0.56; C -2.72 -0.02 0.64; C -1.81 0.64 1.45; H -1.68 1.72 1.49; C -1.22 -0.32 2.39; H -0.49 -0.09 3.16; C -1.78 -1.55 2.15; H -1.55 -2.48 2.68; C -2.69 -1.45 0.99; H -3.59 -2.06 0.91; C -0.93 -4.11 -1.37; H -0.43 -5.09 -1.25; H -1.00 -3.88 -2.44; H -1.95 -4.20 -0.98; C -0.16 -3.01 -0.63; H -0.08 -3.27 0.44; H 0.87 -2.97 -1.02; O -0.81 -1.77 -0.80; H -1.94 -1.81 0.07"}], "lowest_complexes_found": [{"what": "the products' complex", "enthalpy_over_the_free_reactants_at_298_K_kJ_mol": {"ωB97M-V": 68.7, "PW6B95-D3(BJ)": 73.4, "PBE0-D3(BJ)": 68.1, "r²SCAN-D4": 46.9, "range": "26.5 kJ/mol, 41% of their mean size", "signs": "agree"}, "entropy_at_298_K_J_mol_K": -182.8, "parting": ["Pt–C 2.45 Å, order 0.25; summed over that group's 5 donor atoms, 0.50", "H–O 4.55 Å, order 0.00"], "forming": ["Pt–O 2.01 Å, order 0.63", "H–C 1.10 Å, order 0.92"], "charge_on_the_first_reactants_atoms_e": 0.27}]}], "rates": {"°C": [100, 200, 300, 400], "log10_rate_constant_cm3_per_molecule_and_s": {"ωB97M-V": [-29.3, -25.7, -23.9, -22.6], "PW6B95-D3(BJ)": [-29.0, -25.9, -24.1, -22.8], "PBE0-D3(BJ)": [-28.4, -24.5, -22.8, -21.7], "r²SCAN-D4": [-25.9, -22.3, -20.8, -19.9], "range": [3.4, 3.6, 3.3, 2.9]}, "ωB97M-V_log10_chance_per_collision": [-19.8, -16.3, -14.5, -13.3], "ωB97M-V_limited_at_300_°C_by": "a saddle", "ωB97M-V_tunnelling_factor_at_the_highest_saddle": [1.0, 1.0, 1.0, 1.0]}, "run_times": ["search over shapes, conformers and spins, with the learned potential OrbMol-v2 (26 atoms): 144 s on 16 vCPUs (AMD EPYC).", "ωB97X-D3(BJ) relaxations and vibrations, and single points in four functionals, in PySCF, 2 runs (21 to 26 atoms): 1,161 to 2,424 s each on 8 vCPUs (AMD EPYC, Intel Xeon).", "search over shapes, conformers and spins, with the learned potential OrbMol-v2, 3 runs (9 to 21 atoms): 20 to 69 s each on 4 vCPUs (AMD EPYC, Intel Xeon).", "ωB97X-D3(BJ) relaxations and vibrations, and single points in four functionals, in PySCF, 2 runs (9 to 14 atoms): 112 to 354 s each on 4 vCPUs (AMD EPYC, Intel Xeon).", "search for a reaction's path, with the learned potential OrbMol-v2, 2 runs (35 atoms): 2,311 to 2,605 s each on 16 vCPUs (AMD EPYC).", "ωB97X-D3(BJ) saddle search and vibrations, and single points in four functionals, in PySCF (35 atoms): 4,461 s on 16 vCPUs (AMD EPYC).", "ωB97X-D3(BJ) relaxation of a complex, its vibrations, and single points in four functionals, in PySCF (35 atoms): 6,629 s on 16 vCPUs (Intel Xeon)."]}